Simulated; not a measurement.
{"formula": "PdTi6S12", "space_group": "C2/m", "property": "Bader charges", "method": {"name": "r²SCAN, with Bader's analysis of the density", "program": "our DFT code", "known_error": "In our tests on over 100 crystals, our DFT code's and VASP's mean charges of an element differed by 0.01 e in the median, and by about 0.3 e at most, in perchlorates, where our DFT code's match a calculation with all the electrons."}, "notes": ["A Bader charge is not an oxidation state: in a salt it's usually smaller, and in an alloy it also counts how the atoms share the space.", "Our own script averages the atoms' charges, and gives any maximum of the density on a bond between two like atoms of a non-metal or metalloid to those atoms.", "Electrons between the atoms, as in an electride, count as an atom's unless the density has a maximum there."], "values": {"mean_charges_e": {"Pd": 0.42, "Ti": 1.83, "S": -0.95}, "mean_basin_volumes_Å3": {"Pd": 15.8, "Ti": 8.8, "S": 24.3}}, "structure": {"cell": {"a": 13.148, "b": 10.256, "c": 5.943, "beta": 116.14}, "sites": [["Pd", "2a", 0, 0, 0], ["Ti", "4i", 0.258, 0, 0.2578], ["Ti", "8j", 0.2495, 0.1661, 0.7467], ["S", "4i", 0.1309, 0, 0.4665], ["S", "4i", 0.3703, 0, 0.0315], ["S", "8j", 0.1291, 0.3324, 0.4643], ["S", "8j", 0.1317, 0.167, 0.9666]], "relaxed_in": "r²SCAN", "starting_structure": "a guess, made by putting other elements into another crystal's structure, and relaxing or resizing it with learned potentials"}, "ground_state": {"method": "r²SCAN", "program": "our DFT code", "energy_above_hull_meV_per_atom": 2, "magnetic_order": "none"}, "run_times": {"this_property": ["Our DFT code, r²SCAN single point with Bader charges (19 atoms, 600 k-points): 49 s on 16 vCPUs (AMD EPYC)."]}}